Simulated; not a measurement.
{"what": "One Ar atom of 15 eV hits bare GaN(10-10), along the normal, as an ion from a plasma would", "aimed_at": "point 1 of an evenly scattered sequence", "series": "Other records change one of the energy, the projectile, the angle, the aim and the surface.", "method": "Born–Oppenheimer dynamics on r²SCAN forces from plane-wave PAW DFT in VASP, at a cutoff of 400 eV, with the PAW files Ga_d_GW, N_GW_new and Ar_GW, the Γ point, Gaussian smearing of 0.08 eV and no dipole correction. Our script moved the atoms by velocity Verlet, with a varying time step. The slab was relaxed in r²SCAN, to forces of 0.03 eV/Å, and starts at rest, with no thermal or zero-point motion. The Ar arrives as a neutral atom with 15 eV far from the surface, and stands for an ion that has been neutralised on its way in. The atoms at the slab's back are on weak springs, with friction and a mass of at least 16 daltons, so that they take up the shock as a deep solid would. Atoms over 5.6 Å to the side of the first contact have a weaker friction, which takes up what would have spread sideways, unless the projectile has touched them or they're off their sites. Spin-polarised states are tried as atoms come loose. They're also tried every 70 steps while a bond is broken. From 116 fs on, up to 32 more trials come every four steps while a recoil of B, C, N, O, S, Se, Mo or W that has been torn from its bonds has no moment, or has come back with a high spin (when a lower one is tried), and up to 20 of them every ten steps while a bond is broken and there's no spin. A torn recoil counts as loose. If a trial's state is lower, and the atom or group that gains the moment is loose, that gets the difference back as motion, having been pulled back by too high a state. Otherwise the difference is lost. Whatever comes clear of the slab is taken out of the cell, and its energy is corrected for the rest of its way by calculating it and the slab apart. The run ends 60 fs after the last atom had 1 eV or was on its way out, or at a limit of time or steps. It goes on for up to 510 fs after the hardest collision while a halogen, or a projectile heavier than He, is driven in and most of the energy is potential, since it may then rebound. If a bond has changed, an atom other than H is over 2 Å from its place, or the slab has gained or lost an atom, it's then relaxed with its back held, which is a sudden quench.", "surface": "The slab was cut from the bulk crystal, with 4 bilayers and a bare, relaxed back. The lowest 2 are held. For this impact it was repeated sideways, to 2 times the area and thickened by 2.8 Å of its crystal. The cell is Ga₁₂₀N₁₂₀, over 197 Å², and 11.9 Å thick. Here only 48 atoms count as its back, and the rest are free.", "known_errors": "This is one trajectory, and no yield or mean. The first collision changes smoothly with the aim and the energy, but what leaves and what damage stays can change wholly with a shift of a few tenths of an Å, as a real surface's vibrations would bring. The surface is undamaged, where one under a plasma is soon disordered. The electrons stay in their ground state, so an ion's neutralisation energy and any heating of the electrons are left out. Along the part of its path that lies no more than 1 Å outside the slab, Lindhard and Scharff's formula puts the projectile's loss to them at 0.5 eV (3% of its energy), which is only a rough guide for so slow an atom. The usual cells' sizes and frictions were tested with the learned potential NEP89 and a ZBL repulsion, on 780 impacts of Ar at 25 to 75 eV on 13 surfaces, against cells of about 800 to 1,500 atoms, which for the amorphous ones were wider but no deeper. The projectile's fate was the same in 97%, and the energy that it kept differed by a mean 0.4% of the impact's. Where either cell lost an atom off its top, both lost as many in about 70%. The counts of broken bonds differed by 28% of their mean. This sort of impact hasn't been checked against measurements.", "depths": "Depths count down from the host's top, which is the highest atom of its own elements in the slab at rest, outside any loose molecule, and are negative above that. Bonds are judged by distance.", "first_atoms_near_the_line_of_flight_in_r²SCAN": [{"atom": "N", "depth_Å": 0.0, "off_the_line_by_Å": 1.79, "bonded_to": "3 Ga", "its_shortest_bond_Å": 1.81, "Bader_charge_e": -1.52}, {"atom": "Ga", "depth_Å": 0.27, "off_the_line_by_Å": 1.8, "bonded_to": "3 N", "its_shortest_bond_Å": 1.81, "Bader_charge_e": 1.49}, {"atom": "Ga", "depth_Å": 0.82, "off_the_line_by_Å": 1.46, "bonded_to": "4 N", "its_shortest_bond_Å": 1.89, "Bader_charge_e": 1.61}, {"atom": "N", "depth_Å": 0.91, "off_the_line_by_Å": 1.34, "bonded_to": "4 Ga", "its_shortest_bond_Å": 1.9, "Bader_charge_e": -1.56}], "outcome_in_r²SCAN": "The Ar is reflected, and keeps 4.19 eV (27.9% of its energy). Nothing else leaves within 218 fs. No bond is left broken or new.", "the_trajectory_in_r²SCAN": {"fs": 218, "steps": 92, "the_projectile's_greatest_depth_Å": -0.19, "its_closest_approaches_Å": {"Ga": 1.87, "N": 2.09}, "what_came_clear": [{"what": "Ar", "through": "the top", "clear_after_fs": 125, "kinetic_energy_far_away_eV": 4.19, "degrees_from_the_normal": 12, "turned_by_degrees": 168, "cost_of_the_rest_of_its_way_when_taken_out_eV": 0.03}], "greatest_kinetic_energy_of_one_of_the_slab's_atoms_eV": {"Ga": {"in_the_trajectory": 1.52, "from_a_head-on_collision_of_two_free_atoms": 13.89}, "N": {"in_the_trajectory": 1.5, "from_a_head-on_collision_of_two_free_atoms": 11.53}}, "where_the_energy_is_at_the_end_eV": {"the_motion_of_all_that_left": 4.19, "the_motion_of_all_that_stayed": 5.42, "potential_energy": 4.82, "taken_up_by_friction": 0.77, "lost_by_the_total's_error": -0.22}, "some_steps": {"columns": ["fs", "the projectile's depth, Å", "its kinetic energy, eV", "its nearest atom, Å", "the slab's kinetic energy, eV", "the potential energy, eV"], "rows": [[1.3, -3.19, 15.04, "N 3.66", 0.0, -0.04], [8.9, -2.54, 15.05, "N 3.11", 0.0, -0.02], [16.5, -1.89, 14.66, "N 2.62", 0.01, 0.4], [24.2, -1.26, 12.69, "N 2.26", 0.11, 2.28], [34.2, -0.59, 6.01, "Ga 1.95", 1.04, 8.06], [38.1, -0.41, 3.21, "Ga 1.88", 1.83, 10.07], [63.2, -0.38, 1.53, "Ga 2.29", 5.38, 8.17], [79.8, -0.94, 3.57, "Ga 2.80", 2.79, 8.73], [93.9, -1.54, 4.13, "N 3.17", 2.67, 8.27], [107.9, -2.16, 4.23, "N 3.64", 4.21, 6.62], [121.9, -2.78, 4.23, "N 4.08", 4.37, 6.45], [163.3, null, null, null, 5.31, 5.44], [204.3, null, null, null, 5.52, 4.91]]}}, "the_hardest_collision": {"about": "The step with the greatest force on the projectile, before anything had left. Its potential energy counts from the slab at rest and the projectile far away, and is a single point in each method on r²SCAN's structures.", "fs": 38.1, "depth_Å": -0.41, "nearest_atom": "Ga", "distance_Å": 1.88, "r²SCAN_force_eV_per_Å": 16.4, "the_projectile's_kinetic_energy_eV": 3.21, "potential_energy_eV": {"r²SCAN": 10.07, "r²SCAN+rVV10": 9.84, "PBEsol": 9.4, "RPBE": 10.92}, "the_methods'_spread": "1.52 eV, which is 10% of the impact's energy", "potential_energy_in_tests_eV": {"r²SCAN with a cutoff of 600 eV": 10.04}}, "starting_structure": {"about": "36 atoms at and beneath the first contact, relaxed in r²SCAN. All places are in Cartesian Å, with x and y from the aim, and z from the host's top. The line of flight crosses x = y = 0 at z = 1.99.", "cell": [[10.845, 0.0, 0.0], [0.97, 18.19, 0.0], [0.0, 0.0, 25.9]], "r²SCAN_gap_on_these_k-points_eV": 1.95, "atoms": ["N 0.29 -1.76 0.00", "N 3.08 -0.24 0.00", "N -2.19 2.79 0.00", "N -2.51 -3.27 0.00", "N 0.61 4.30 0.00", "Ga -1.32 1.22 -0.27", "Ga 1.48 2.73 -0.27", "Ga 1.16 -3.33 -0.27", "Ga -4.10 -0.30 -0.27", "Ga 3.94 -1.81 -0.27", "Ga -1.40 -1.98 -0.81", "Ga -1.08 4.08 -0.81", "Ga 4.19 1.05 -0.81", "Ga 1.39 -0.46 -0.82", "Ga -3.87 2.57 -0.82", "N -2.32 -0.26 -0.91", "N 3.27 2.77 -0.91", "N 2.94 -3.30 -0.91", "N 0.47 1.25 -0.91", "N 0.15 -4.81 -0.91", "N -1.12 -2.53 -2.76", "N -0.80 3.54 -2.76", "N 4.46 0.51 -2.76", "N 1.67 -1.01 -2.76", "N -3.59 2.02 -2.76", "Ga 0.13 1.84 -2.81", "Ga -2.66 0.32 -2.81", "Ga 2.61 -2.71 -2.81", "Ga -0.19 -4.22 -2.81", "Ga 2.93 3.35 -2.81", "Ga -0.02 -1.23 -3.67", "Ga 2.77 0.29 -3.67", "Ga -2.81 -2.74 -3.67", "N -0.95 0.50 -3.69", "N 1.84 2.01 -3.69", "N -3.74 -1.02 -3.69"]}, "run_times": ["r²SCAN relaxation in VASP (240 atoms): 4,688 s on 32 vCPUs (Intel Xeon).", "single points of a free atom or molecule in VASP, in several spin states (r²SCAN), 2 runs (1 atoms): 32 to 34 s each on 16 vCPUs (AMD EPYC, Intel Xeon).", "a leg of a r²SCAN trajectory in VASP, 4 runs (241 atoms): 2,543 to 7,716 s each on 32 vCPUs (AMD EPYC, Intel Xeon).", "single points in VASP (r²SCAN, r²SCAN+rVV10, PBEsol, RPBE), 2 runs (240 to 241 atoms): 1,302 to 2,270 s each on 32 vCPUs (AMD EPYC, Intel Xeon).", "single points of a free atom or molecule in VASP, in several spin states (r²SCAN, r²SCAN+rVV10, PBEsol, RPBE) (1 atoms): 54 s on 16 vCPUs (AMD EPYC).", "r²SCAN single point in VASP, with Bader's charges by critic2 (240 atoms): 764 s on 32 vCPUs (Intel Xeon).", "single point in VASP (r²SCAN), 2 runs (240 to 241 atoms): 1,286 to 1,373 s each on 32 vCPUs (AMD EPYC, Intel Xeon)."]}